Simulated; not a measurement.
{"formula": "Ba2SiTe5", "space_group": "Pnma", "property": "orbital make-up of the electronic states", "method": {"name": "r²SCAN+rVV10, with Löwdin's projections of the states", "program": "our DFT code", "known_error": "In our tests on 61 crystals, our DFT code and VASP agreed within 0.05 eV on a centre and 1 point on a share nine times in ten, but another choice of orbitals often changes a share by 10 to 60% of itself, and typically moves a centre by 0.1 eV, or by 0.3 for an early metal's d and 0.7 for a metal's p."}, "notes": ["Our DFT code projects the states on free atoms' orbitals, made orthogonal by Löwdin's method, and our own script averages over energy, so counts and shares are approximate.", "A shell's centre is the mean energy of the middle 80% of its filled states, over all its element's atoms, and its marks are the means around their 10% and 90% points. Its count includes its share of the bonds, so a formally empty shell has one too.", "Energies are from the valence-band top, and states are counted down to −17 eV. A shell may have gaps between its marks, so its centre is a mean and needn't be a level. Weight in a distant band can pull a mark far out, and the centre too.", "The shares of the highest filled and the lowest empty state are means over any states that are degenerate with them. Those within 0.3 eV can differ, since a flatter band nearby can outweigh that state.", "The rest of the states lies in shells that aren't named, such as most elements' outer s, or in no orbital, as between the atoms. Most metals' empty p shells aren't projected on, so their neighbours' counts and shares take in part of that weight.", "The empty d shell of Ba is projected on for the shares, and not for the counts.", "The d shell of Ba is wide enough to take in part of the neighbours' states, so its weight in the filled states can be too high.", "These states are calculated without spin–orbit coupling, which would split Ba 5p and Te 5p."], "caution": "The crystal's structure or ground state is in some doubt; see the notes after the results.", "values": {"filled_shells": {"Ba 5p": {"electrons_per_atom": 6.0, "centre_eV": -14.08, "lower_mark_eV": -14.3, "upper_mark_eV": -13.5}, "Si 3p": {"electrons_per_atom": 2.5, "centre_eV": null, "lower_mark_eV": null, "upper_mark_eV": -3.2}, "Te 5s": {"electrons_per_atom": 1.8, "centre_eV": -11.59, "lower_mark_eV": -13.4, "upper_mark_eV": -8.1}, "Te 5p": {"electrons_per_atom": 4.7, "centre_eV": -3.06, "lower_mark_eV": -5.7, "upper_mark_eV": -1.6}}, "shares_within_0.3_eV_of_the_valence_band_top_percent": {"Te 5p": 86, "Ba 5d": 12, "the rest": 2}, "shares_within_0.3_eV_of_the_conduction_band_bottom_percent": {"Te 5p": 46, "Ba 5d": 13, "Si 3p": 9, "Te 5s": 4, "the rest": 28}, "shares_of_the_highest_filled_state_percent": {"Te 5p": 86, "Ba 5d": 13, "the rest": 1}, "shares_of_the_lowest_empty_state_percent": {"Te 5p": 43, "Ba 5d": 14, "Si 3p": 10, "Te 5s": 4, "the rest": 29}}, "structure": {"cell": {"a": 6.767, "b": 23.799, "c": 6.998}, "sites": [["Ba", "8d", 0.0049, 0.1008, 0.0121], ["Si", "4c", 0.3999, 0.25, 0.1008], ["Te", "4c", 0.0162, 0.25, 0.0496], ["Te", "8d", 0.0047, 0.1555, 0.5188], ["Te", "8d", 0.1453, 0.0031, 0.6429]], "relaxed_in": "r²SCAN+rVV10", "starting_structure": "a guess, made by putting other elements into another crystal's structure, and relaxing or resizing it with learned potentials"}, "ground_state": {"method": "r²SCAN+rVV10", "program": "our DFT code", "energy_above_hull_meV_per_atom": 0, "magnetic_order": "none"}, "notes_on_the_results": {"notes": ["Part of Si 3p lies far down, among the s bands, which pull its lower mark down to −12.0 eV, and can pull its centre too, which comes out at −5.98 eV, so neither is given as a value.", "The highest energy at which Ba 5p holds most of the states is −13.91 eV, and the next band begins 0.15 eV above that.", "The remaining notes are on the crystal's structure and ground state.", "In r²SCAN+rVV10, a gap as narrow as this crystal's is often half the real one, or less."]}, "run_times": {"this_property": ["Our DFT code, r²SCAN+rVV10 single point with density of states, 2 runs (32 atoms, 75 k-points, 192-point k-mesh for the density of states): 4.9 to 5.2 min each on 16 vCPUs (Intel Xeon).", "Of these, the runs added for the analysis of the shells (methods run: r²SCAN+rVV10) used 84 vCPU-minutes.", "Of these, the runs added for the analysis of the band edges (methods run: r²SCAN+rVV10) used 78 vCPU-minutes.", "A calculation may also rest on runs that weren't added for it."]}}